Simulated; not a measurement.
{"reaction": "Hf(CH3CH2NCH3)4 + SiH3OH → Hf(CH3CH2NCH3)3(OSiH3) + CH3CH2NHCH3", "site": "SiH3OH stands for a lone silanol, in its smallest model. The surface is silica.", "what": "Exchange. It breaks Hf–N and H–O, and makes Hf–O and H–N.", "about": "In area-selective deposition, unwanted growth often starts at a few sites or flaws of the surface that should stay bare. This is one first reaction at such a site, of a precursor, a fragment of one, an inhibitor, a co-reactant or a by-product. The second reactant is a small molecule that stands for one site of a surface, and its other groups only cap the bonds that would go on into the solid. It's free in the gas, so it lacks the solid's stiffness, crowding and neighbouring sites, and a cap that bends round and binds can set a value or a trend. Each molecule is taken as a monomer, though some dimerise, as many of Al's do. The entropies and rates are those of two free molecules, so they don't give a chance of sticking to a surface. The reaction was listed by rule, so the same pair may react faster in another way, and its molecules may never have been made. A complex may be held by a cap, and needn't be the lowest. Formulas show which atoms were joined at the start, and no multiple bonds.", "method": {"program": "PySCF 2.15.1, in Gaussian basis sets with density fitting. Elements beyond Kr have scalar-relativistic core potentials, and lighter ones no relativity.", "search": "The learned potential OrbMol-v2 searched each molecule's shapes, conformers and spins. It sought the path from random guesses with the bonds half made, and by drawing the free molecules together, and followed each saddle down on both sides. Isomers of one complex are taken to interconvert freely.", "structures": "The lowest few forms of each molecule and the lowest path's saddles were relaxed in ωB97X-D3(BJ), in def2-TZVP with def2-SVP on C and H. So were that path's intermediates, and the reactants' complex and the deepest one where the potential binds them by over 34 kJ/mol, in one whole spin. That functional also gave the harmonic vibrations (by finite differences), the dipoles, the Mayer bond orders and the Hirshfeld charges, whose free atoms are spherical, spin-restricted Hartree–Fock ones.", "energies": "Single points on those structures in def2-TZVPD, with no counterpoise correction. ωB97M-V is the main method, and each molecule has the spin that is lowest in it. Open shells are unrestricted, and so is a singlet saddle, pair's complex or molecule with a partly filled d shell, where ωB97X-D3(BJ) finds that lower. Those states were tested for stability only in that functional, from which the others start. The d⁰ molecules of Cr, Ru and Os were tested too, unless a doubt says otherwise, but are taken as open shells only where all four functionals prefer that by 8 kJ/mol or more, since exact exchange favours it. Other singlet molecules are restricted and untested. r²SCAN has no exact exchange, and usually puts barriers too low. Spin–orbit coupling is left out, but for the levels of free O, OH and halogen atoms, which are from separate first-order PBE0 runs in our DFT code.", "thermal_terms": "Ideal gases at 1 bar, of rigid rotors with unscaled harmonic vibrations, each in one conformer. The entropy of modes under about 100 cm⁻¹ is damped by Grimme's formula. All the methods share these terms.", "rates": "Transition-state theory from the free reactants over each saddle, with Eckart's tunnelling. That is in series with their meeting, as hard spheres 5 Å across, and with the products' parting, by detailed balance with such a meeting (or for a single product, with its falling apart at kT/h). They're forward rates, in the limit of high pressure, with any complex in a steady state. An error of 10 kJ/mol changes one eightfold at 300 °C. The shared entropies' error can be tenfold too, and isn't in the spread."}, "known_errors": ["Against measurements on small molecules, ωB97M-V missed three of our five marks. Its reaction enthalpies are off by 7 kJ/mol on average (8%) in 27 cases with no transition metal, which passed, and by 20 (24%) in 14 with one, which missed. Its 16 rates of abstraction are off threefold on average, which passed. Its 12 other rates are off twentyfold, and their changes between like cases by 106%, which missed. The worst are its only two of transition metals: Ti(NMe2)4 with NH3 is ten million times too slow, for no known reason, and Fe(CO)4 with H2, which changes spin, 20,000 times too fast. Its 20 activation energies are off by 7 kJ/mol (42%), which missed. In that order CCSD(T), which lacks that Ti case, is off by 6%, 16%, elevenfold, eightfold and 21%. Four more cases have no calculated rate. Nearly all the rates are of silanes and germanes, and none is of Mo, W, Ru, Rh or Ir, nor of an exchange between centres, a silylation, an addition to an oxo or a transfer of O.", "In 47 random cases with a rate, most of them small, a separate search from other random starts gave one over ten times higher in 1 (2%), by 300,000 times, and over ten times lower in 2.", "DFT refines only the potential's lowest saddle for a stage, unless that fails. ", "No site's model was checked against a measurement on a surface. So a small difference between two sites may be chance."], "molecules": {"Hf(CH3CH2NCH3)4": {"spin": "singlet", "reacting_bonds": ["Hf–N 2.06 Å, order 1.04"], "charges_e": ["Hf +0.68"], "dipole_D": 0.2, "symmetry_number": 1}, "SiH3OH": {"spin": "singlet", "reacting_bonds": ["H–O 0.96 Å, order 0.94"], "dipole_D": 1.35, "symmetry_number": 1}, "Hf(CH3CH2NCH3)3(OSiH3)": {"spin": "singlet", "reacting_bonds": ["Hf–O 1.99 Å, order 0.92"], "charges_e": ["Hf +0.72"], "dipole_D": 1.29, "symmetry_number": 3}, "CH3CH2NHCH3": {"spin": "singlet", "reacting_bonds": ["H–N 1.01 Å, order 0.97"], "dipole_D": 1.01, "symmetry_number": 1}}, "reaction_enthalpy_at_298_K_kJ_mol": {"ωB97M-V": -103.1, "PW6B95-D3(BJ)": -103.3, "PBE0-D3(BJ)": -102.1, "r²SCAN-D4": -106.7, "range": "4.6 kJ/mol, 4% of their mean size", "signs": "agree"}, "of_which_zero_point_kJ_mol": 6.0, "reaction_entropy_at_298_K_J_mol_K": 9.6, "ωB97M-V_reaction_free_energy_at_1_bar_kJ_mol": {"100 °C": -106.5, "200 °C": -107.1, "300 °C": -107.4, "400 °C": -107.6}, "paths": [{"whole_spin": "singlet", "tries": 88, "path": "The lowest found. A lower one may exist.", "stages": [{"no_barrier": "On the potential the free reactants can fall together into the products' complex with no barrier. ωB97X-D3(BJ) single points at 20 places on that approach, from +8 to -164 kJ/mol over those molecules in their lowest spins, show none over 4 kJ/mol, though one between two of them wouldn't show, and that functional and basis tend to bind more than ωB97M-V does."}], "lowest_complexes_found": [{"what": "the products' complex", "enthalpy_over_the_free_reactants_at_298_K_kJ_mol": {"ωB97M-V": -157.4, "PW6B95-D3(BJ)": -152.8, "PBE0-D3(BJ)": -150.2, "r²SCAN-D4": -153.5, "range": "7.2 kJ/mol, 5% of their mean size", "signs": "agree"}, "entropy_at_298_K_J_mol_K": -185.7, "parting": ["Hf–N 2.52 Å, order 0.27", "H–O 2.54 Å, order 0.00"], "forming": ["Hf–O 2.02 Å, order 0.84", "H–N 1.02 Å, order 0.94"], "charge_on_the_first_reactants_atoms_e": 0.22}, {"what": "the reactants' complex", "enthalpy_over_the_free_reactants_at_298_K_kJ_mol": {"ωB97M-V": -66.2, "PW6B95-D3(BJ)": -64.7, "PBE0-D3(BJ)": -61.8, "r²SCAN-D4": -61.7, "range": "4.5 kJ/mol, 7% of their mean size", "signs": "agree"}, "entropy_at_298_K_J_mol_K": -211.4, "parting": ["Hf–N 2.06 Å, order 1.03", "H–O 0.96 Å, order 0.92"], "forming": ["Hf–O 2.23 Å, order 0.38", "H–N 3.02 Å, order 0.00"], "other_bonds_between_the_two": ["N–Si 2.00 Å, order 0.60"], "charge_on_the_first_reactants_atoms_e": 0.13}]}], "rates": {"no_saddle": "The methods enter only by the reaction's free energy, so their agreement says nothing of the rate's error.", "°C": [100, 200, 300, 400], "log10_rate_constant_cm3_per_molecule_and_s": {"hard spheres": [-9.5, -9.4, -9.4, -9.3]}, "ωB97M-V_log10_chance_per_collision": [0.0, 0.0, 0.0, 0.0], "ωB97M-V_limited_at_300_°C_by": "the reactants' meeting, so this is only a ceiling, and the need to line up can make the real rate far lower"}, "run_times": ["search over shapes, conformers and spins, with the learned potential OrbMol-v2, 2 runs (42 to 49 atoms): 245 to 558 s each on 16 vCPUs (AMD EPYC).", "ωB97X-D3(BJ) relaxations and vibrations, and single points in four functionals, in PySCF, 2 runs (42 to 49 atoms): 6,446 to 11,761 s each on 32 vCPUs (AMD EPYC, Intel Xeon).", "search over shapes, conformers and spins, with the learned potential OrbMol-v2, 2 runs (6 to 13 atoms): 14 to 23 s each on 4 vCPUs (AMD EPYC).", "ωB97X-D3(BJ) relaxations and vibrations, and single points in four functionals, in PySCF, 2 runs (6 to 13 atoms): 55 to 294 s each on 4 vCPUs (AMD EPYC).", "search for a reaction's path, with the learned potential OrbMol-v2 (55 atoms): 4,737 s on 16 vCPUs (AMD EPYC).", "ωB97X-D3(BJ) single points along a path, in PySCF (55 atoms): 1,723 s on 32 vCPUs (AMD EPYC).", "ωB97X-D3(BJ) relaxation of a complex, its vibrations, and single points in four functionals, in PySCF, 2 runs (55 atoms): 18,245 to 19,732 s each on 32 vCPUs (AMD EPYC)."]}